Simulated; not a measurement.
{"series": "Adsorption of the compounds MF6 on fluorinated bixbyite In₂O₃(111), with 3.4 bridging F per nm²", "what_changes": "the central atom M", "about": "These values are gathered from the members' own records, and the series may have further members that aren't given here. A pair of members is compared in the methods that have both. The methods disagree on it if two put it in opposite orders, each by more than any stated margin, and it's otherwise too close to tell if one is within that margin. Signs are counted likewise. A percentage is null where the mean size is within the margin. Agreement between methods doesn't show that they're right.", "quantities": [{"quantity": "adsorption energy, in eV", "methods_and_checks": ["Plane-wave PAW DFT, with one adsorbate in a periodic slab's cell. A learned potential proposed the poses, r²SCAN+rVV10 relaxed the best, and the other functionals took its lowest structure, which they relaxed again on metals and left as it was elsewhere, so another form may be lower in them. Each value is for the lowest structure found in which the adsorbate stays whole, counted from the clean slab and the free adsorbate, and is negative for binding. A member that reacted in every start, or in effect in its lowest structure, is missing. Reactions weren't searched for and no barrier was calculated, so a member with no remark on a lower product may be only metastable too. Members can also differ in their cell, as each one's coverage shows, and unlike surfaces in their slab's thickness and in how fully they're ended."], "members": [{"member": "SF6", "note": "0.6 per nm²; no bond to the surface; its class is unchecked against measurements", "r²SCAN+rVV10": -0.47, "rev-vdW-DF2": -0.29, "RPBE-D3": -0.27, "HSE06-D3": -0.4, "ωB97M-V": -0.44}, {"member": "MoF6", "note": "0.6 per nm²; Mo bonded to the surface's O at 1.85 Å, with 1 In–O bond of the slab opened; the search also met a lower product of a reaction, at -2.63 eV in r²SCAN+rVV10; its class is unchecked against measurements", "r²SCAN+rVV10": -1.77, "rev-vdW-DF2": -0.96, "RPBE-D3": -0.52, "HSE06-D3": -1.57, "ωB97M-V": -1.71}, {"member": "WF6", "note": "0.6 per nm²; W bonded to the surface's O at 1.88 Å, with 1 In–O bond of the slab opened; the search also met a lower product of a reaction, at -2.15 eV in r²SCAN+rVV10; its class is unchecked against measurements", "r²SCAN+rVV10": -1.66, "rev-vdW-DF2": -0.87, "RPBE-D3": -0.35, "HSE06-D3": -1.5, "ωB97M-V": -1.62}], "agreement": {"margin": 0.05, "all methods": {"on_each_member's_sign": {"agree": 3, "disagree": 0}, "on_each_pair's_order": {"agree": 3, "disagree": 0}}, "rev-vdW-DF2 against r²SCAN+rVV10": {"on_each_member's_sign": {"agree": 3, "disagree": 0}, "on_each_pair's_order": {"agree": 3, "disagree": 0}, "mean_difference": 0.593, "mean_absolute_difference_as_percent_of_the_mean_size": 45.6, "mean_absolute_difference_in_changes_between_members_as_percent_of_their_mean_size": 48.5}, "RPBE-D3 against r²SCAN+rVV10": {"on_each_member's_sign": {"agree": 3, "disagree": 0}, "on_each_pair's_order": {"agree": 3, "disagree": 0}, "mean_difference": 0.92, "mean_absolute_difference_as_percent_of_the_mean_size": 70.8, "mean_absolute_difference_in_changes_between_members_as_percent_of_their_mean_size": 85.4}, "HSE06-D3 against r²SCAN+rVV10": {"on_each_member's_sign": {"agree": 3, "disagree": 0}, "on_each_pair's_order": {"agree": 3, "disagree": 0}, "mean_difference": 0.143, "mean_absolute_difference_as_percent_of_the_mean_size": 11.0, "mean_absolute_difference_in_changes_between_members_as_percent_of_their_mean_size": 10.0}, "ωB97M-V against r²SCAN+rVV10": {"on_each_member's_sign": {"agree": 3, "disagree": 0}, "on_each_pair's_order": {"agree": 3, "disagree": 0}, "mean_difference": 0.0433, "mean_absolute_difference_as_percent_of_the_mean_size": 3.3, "mean_absolute_difference_in_changes_between_members_as_percent_of_their_mean_size": 2.3}}}]}